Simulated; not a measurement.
{"reaction": "SnH3Cl + BH3 → SnH4 + BH2Cl", "what": "Exchange of ligands in the gas: Cl on Sn changes places with H on the B of BH3.", "about": "One reaction of two uncharged molecules in the gas. The first is a precursor for atomic layer or chemical vapour deposition, a fragment of one or the product of its earlier exchanges, and the other a co-reactant, etchant, by-product or radical that it may meet. Such reactions run where doses overlap, and are only analogues of those on a surface. The reaction was listed by rule, so the same pair may react faster in another way, and its molecules may never have been made. Each is taken as a monomer, though some, such as BH3 and many of Al's, dimerise. Formulas show which atoms are joined, and no multiple bonds.", "method": {"program": "PySCF 2.15.1, in Gaussian basis sets with density fitting. Elements beyond Kr have scalar-relativistic core potentials, and lighter ones no relativity.", "search": "The learned potential OrbMol-v2 searched each molecule's shapes, conformers and spins. It sought the path from random guesses with the bonds half made, and by drawing the free molecules together, and followed each saddle down on both sides. Isomers of one complex are taken to interconvert freely.", "structures": "The lowest few forms of each molecule and the lowest path's saddles were relaxed in ωB97X-D3(BJ), in def2-TZVP with def2-SVP on C and H. So were that path's intermediates, and the reactants' complex and the deepest one where the potential binds them by over 34 kJ/mol, in one whole spin. That functional also gave the harmonic vibrations (by finite differences), the dipoles, the Mayer bond orders and the Hirshfeld charges, whose free atoms are spherical, spin-restricted Hartree–Fock ones.", "energies": "Single points on those structures in def2-TZVPD, with no counterpoise correction. ωB97M-V is the main method, and each molecule has the spin that is lowest in it. Open shells are unrestricted, and so is a singlet saddle, pair's complex or molecule with a partly filled d shell, where ωB97X-D3(BJ) finds that lower. Those states were tested for stability only in that functional, from which the others start. The d⁰ molecules of Cr, Ru and Os were tested too, unless a doubt says otherwise, but are taken as open shells only where all four functionals prefer that by 8 kJ/mol or more, since exact exchange favours it. Other singlet molecules are restricted and untested. r²SCAN has no exact exchange, and usually puts barriers too low. Spin–orbit coupling is left out, but for the levels of free O, OH and halogen atoms, which are from separate first-order PBE0 runs in our DFT code.", "CCSD(T)": "On restricted Hartree–Fock orbitals with a frozen core, in def2-TZVPP, plus MP2's change on going to def2-QZVPP. It isn't extrapolated to a complete basis. Transition metals' outer s and p shells, and the d shells of Ga to Br and In to I, are correlated in these valence bases with no counterpoise correction, which overbinds their saddles and complexes (by up to 26 kJ/mol, or 39%, in a few tests in MP2).", "thermal_terms": "Ideal gases at 1 bar, of rigid rotors with unscaled harmonic vibrations, each in one conformer. The entropy of modes under about 100 cm⁻¹ is damped by Grimme's formula. All the methods share these terms.", "rates": "Transition-state theory from the free reactants over each saddle, with Eckart's tunnelling. That is in series with their meeting, as hard spheres 5 Å across, and with the products' parting, by detailed balance with such a meeting (or for a single product, with its falling apart at kT/h). They're forward rates, in the limit of high pressure, with any complex in a steady state. An error of 10 kJ/mol changes one eightfold at 300 °C. The shared entropies' error can be tenfold too, and isn't in the spread."}, "known_errors": ["Against measurements on small molecules, ωB97M-V missed three of our five marks. Its reaction enthalpies are off by 7 kJ/mol on average (8%) in 27 cases with no transition metal, which passed, and by 20 (24%) in 14 with one, which missed. Its 16 rates of abstraction are off threefold on average, which passed. Its 12 other rates are off twentyfold, and their changes between like cases by 106%, which missed. The worst are its only two of transition metals: Ti(NMe2)4 with NH3 is ten million times too slow, for no known reason, and Fe(CO)4 with H2, which changes spin, 20,000 times too fast. Its 20 activation energies are off by 7 kJ/mol (42%), which missed. In that order CCSD(T), which lacks that Ti case, is off by 6%, 16%, elevenfold, eightfold and 21%. Four more cases have no calculated rate. Nearly all the rates are of silanes and germanes, and none is of Mo, W, Ru, Rh or Ir, nor of an exchange between centres, a silylation, an addition to an oxo or a transfer of O.", "In 47 random cases with a rate, most of them small, a separate search from other random starts gave one over ten times higher in 1 (2%), by 300,000 times, and over ten times lower in 2.", "DFT refines only the potential's lowest saddle for a stage, unless that fails. "], "molecules": {"SnH3Cl": {"spin": "singlet", "reacting_bonds": ["Sn–Cl 2.32 Å, order 0.94"], "charges_e": ["Sn +0.45"], "dipole_D": 2.55, "symmetry_number": 3}, "BH3": {"spin": "singlet", "reacting_bonds": ["B–H 1.20 Å, order 0.98"], "charges_e": ["B +0.18"], "dipole_D": 0.0, "symmetry_number": 6}, "SnH4": {"spin": "singlet", "reacting_bonds": ["Sn–H 1.70 Å, order 0.95"], "charges_e": ["Sn +0.35"], "dipole_D": 0.0, "symmetry_number": 12}, "BH2Cl": {"spin": "singlet", "reacting_bonds": ["B–Cl 1.74 Å, order 1.32"], "charges_e": ["B +0.17"], "dipole_D": 0.64, "symmetry_number": 2}}, "reaction_enthalpy_at_298_K_kJ_mol": {"ωB97M-V": -16.1, "PW6B95-D3(BJ)": -16.6, "PBE0-D3(BJ)": -19.1, "r²SCAN-D4": -18.5, "CCSD(T)": -13.6, "range": "5.5 kJ/mol, 33% of their mean size", "signs": "agree"}, "of_which_zero_point_kJ_mol": -1.0, "reaction_entropy_at_298_K_J_mol_K": -1.2, "ωB97M-V_reaction_free_energy_at_1_bar_kJ_mol": {"100 °C": -15.6, "200 °C": -15.3, "300 °C": -15.0, "400 °C": -14.6}, "paths": [{"whole_spin": "singlet", "tries": 192, "path": "The lowest found. A lower one may exist.", "stages": [{"saddle_between": "the reactants' complex and the products' complex, by descents in DFT", "imaginary_mode_cm-1": "211i", "enthalpy_over_the_free_reactants_at_298_K_kJ_mol": {"ωB97M-V": 4.0, "PW6B95-D3(BJ)": -7.1, "PBE0-D3(BJ)": -11.2, "r²SCAN-D4": -9.1, "CCSD(T)": 7.9, "range": "19.1 kJ/mol, of values near zero", "signs": "differ"}, "of_which_zero_point_kJ_mol": 12.5, "entropy_at_298_K_J_mol_K": -133.9, "parting": ["Sn–Cl 2.55 Å, order 0.50", "B–H 1.23 Å, order 0.80"], "forming": ["Sn–H 2.27 Å, order 0.16", "B–Cl 1.99 Å, order 0.74"], "other_bonds_between_the_two": ["Sn–B 2.59 Å, order 0.21"], "charge_on_the_first_reactants_atoms_e": 0.23, "structure_Å": "Sn 0.00 0.00 0.00; Cl -0.61 2.47 -0.03; H -1.27 -0.43 1.04; H -0.35 -0.09 -1.66; H 1.43 -0.86 0.32; B 1.16 2.16 0.84; H 1.51 3.16 1.39; H 1.87 1.79 -0.07; H 0.89 1.28 1.66"}], "lowest_complexes_found": [{"what": "the reactants' complex", "enthalpy_over_the_free_reactants_at_298_K_kJ_mol": {"ωB97M-V": -56.1, "PW6B95-D3(BJ)": -68.6, "PBE0-D3(BJ)": -77.2, "r²SCAN-D4": -76.6, "range": "21.1 kJ/mol, 30% of their mean size", "signs": "agree"}, "entropy_at_298_K_J_mol_K": -125.4, "parting": ["Sn–Cl 2.33 Å, order 0.95", "B–H 1.30 Å, order 0.55"], "forming": ["Sn–H 1.89 Å, order 0.40", "B–Cl 4.06 Å, order 0.02"], "other_bonds_between_the_two": ["Sn–B 2.40 Å, order 0.36", "H–B 1.24 Å, order 0.72"], "charge_on_the_first_reactants_atoms_e": 0.2}]}], "rates": {"°C": [100, 200, 300, 400], "log10_rate_constant_cm3_per_molecule_and_s": {"ωB97M-V": [-14.0, -13.7, -13.5, -13.3], "PW6B95-D3(BJ)": [-12.4, -12.5, -12.5, -12.5], "PBE0-D3(BJ)": [-11.9, -12.0, -12.1, -12.2], "r²SCAN-D4": [-12.2, -12.3, -12.3, -12.3], "CCSD(T)": [-14.5, -14.1, -13.9, -13.7], "range": [2.6, 2.1, 1.8, 1.5]}, "ωB97M-V_log10_chance_per_collision": [-4.8, -4.6, -4.4, -4.3], "ωB97M-V_limited_at_300_°C_by": "a saddle", "ωB97M-V_tunnelling_factor_at_the_highest_saddle": [1.0, 1.0, 1.0, 1.0]}, "doubts": ["Some of these results are doubtful; see the notes after them."], "notes_on_the_results": {"doubts": ["Its highest saddle lies below the free reactants in electronic energy, where transition-state theory overstates the rate. No barrier was sought on the way into the complex before it."]}, "run_times": ["search over shapes, conformers and spins, with the learned potential OrbMol-v2, 4 runs (4 to 5 atoms): 12 to 16 s each on 4 vCPUs (AMD EPYC, Intel Xeon).", "ωB97X-D3(BJ) relaxations and vibrations, and single points in four functionals, in PySCF, 4 runs (4 to 5 atoms): 14 to 69 s each on 4 vCPUs (AMD EPYC, Intel Xeon).", "search for a reaction's path, with the learned potential OrbMol-v2, 2 runs (9 atoms): 97 to 293 s each on 16 vCPUs (AMD EPYC, Intel Xeon).", "ωB97X-D3(BJ) saddle search and vibrations, and single points in four functionals, in PySCF (9 atoms): 893 s on 4 vCPUs (Intel Xeon).", "ωB97X-D3(BJ) relaxation of a complex, its vibrations, and single points in four functionals, in PySCF (9 atoms): 434 s on 4 vCPUs (Intel Xeon).", "CCSD(T) in a triple-zeta basis, and MP2 in that and a quadruple-zeta one, in PySCF (9 atoms): 133 s on 8 vCPUs (AMD EPYC).", "CCSD(T) in a triple-zeta basis, and MP2 in that and a quadruple-zeta one, in PySCF, 4 runs (4 to 5 atoms): 5 to 55 s each on 4 vCPUs (AMD EPYC, Intel Xeon)."]}